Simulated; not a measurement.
{"title": "Ordered monolayers of R–COOH (R = 1H,1H,2H,2H-perfluorodecyl) on bare Nb(110)", "method": "Plane-wave PAW DFT in VASP 6.6.1, at 0 K with no vibrations. rev-vdW-DF2 relaxed the structures, and r²SCAN+rVV10, optB88-vdW and BEEF-vdW are single points on those. The three vdW-DFs use VASP's recommended PAW datasets at 500 eV, and r²SCAN+rVV10 harder ones at 600 eV. The single points have real-space projectors, a dipole correction and on a metal a finer mesh of k-points than the relaxations. Smearing is Gaussian, of 0.15 eV on a metal and otherwise 0.03, and energies are extrapolated to none. At each density, rigid molecules with extended chains were packed from random starts, the learned potential PET-MAD-S with D3 relaxed and varied the best of those, and DFT relaxed the lowest few. The free molecule is the lowest of up to four conformers, with its chain extended. A second search on the potential began from the lowest arrangements of the heads and their protons that it had found with ethyl tails. Where a layer seemed to lie too high it had a further start, which was built from a like layer with another tail or on a like face, or came from a longer search on the potential.", "known_errors": "This kind of calculation missed our marks against measured monolayers, each of which was compared at its measured density, or else at the one with the lowest energy per molecule. For 33 layers the change of work function was off by 0.5 to 0.6 eV (69 to 87%, by the functional), mostly too negative, which is about as poor as guessing one value. Only 8 of those were measured from a clean face, and there rev-vdW-DF2 was off by 0.4 eV (56%). The tilts of 22 were off by 23° (109%), mostly too large. The thicknesses of 13 were off by 18%, and the densities of 18 by 19%, both mostly too small. The energies are unchecked. A second, harder search of 55 random layers found a packing over 0.1 eV lower for 3 of them, by up to 0.3 eV (16%). It moved their changes of work function, which depend strongly on the packing, by about 0.14 eV (12%) on average, and by up to 1.6 eV. Finer k-points moved 16 layers' energies by at most 0.02 eV (0.3% on average). The layer is a perfect crystal with at most three molecules in its cell, on a flat face. So small a cell can space the heads unevenly, which overstates a layer's crowding. A real layer has disordered chains, domains and pinholes, and may rebuild the face, as thiolates do on Cu, Ag and Au by binding adatoms. The search started from the stated form of the head, with acidic protons free to move, so another form may be lower. No barrier to forming the layer, or to its falling apart, was calculated. The energies leave out the entropy that a gas loses on binding, and any solvent, so they don't by themselves say which density forms. ", "face": {"name": "bare Nb(110)", "made": "The slab was cut from the bulk crystal, with 4 atomic layers. The lowest 2 are held at the bulk's places. It keeps the lattice constants of r²SCAN+rVV10, and was relaxed again in each layer's own cell."}, "molecule": {"formula": "C₁₁H₅F₁₇O₂", "smiles": "OC(=O)CCC(F)(F)C(F)(F)C(F)(F)C(F)(F)C(F)(F)C(F)(F)C(F)(F)C(F)(F)F", "R": "1H,1H,2H,2H-perfluorodecyl"}, "equation": "R–COOH → RCOO* + ½ H₂", "notation": "* marks what is on the face, and a negative energy is downhill from the clean face and the gas. A tilt is from the face's normal, and the thickness runs from the clean face's highest atom to each molecule's highest, both other than H, and is averaged over the cell's molecules. The change of work function is that of the vacuum level over the face, against that under the slab.", "layers": [{"molecules_per_nm²": 3.72, "area_per_molecule_Å²": 26.9, "molecules_in_the_cell": 2, "k_points": "4×8", "energy_of_the_equation_per_molecule_eV": {"rev-vdW-DF2": -3.84, "r²SCAN+rVV10": -4.3, "optB88-vdW": -4.33, "BEEF-vdW": -3.57}, "energy_per_area_in_rev-vdW-DF2_eV_per_nm²": -14.3, "change_of_work_function_eV": {"rev-vdW-DF2": 1.04, "r²SCAN+rVV10": 0.93, "optB88-vdW": 1.11, "BEEF-vdW": 1.21}, "work_function_of_the_clean_slab_eV": {"rev-vdW-DF2": 4.68, "r²SCAN+rVV10": 4.66, "optB88-vdW": 4.7, "BEEF-vdW": 4.67}, "tilt_of_each_tail_degrees": [16, 9], "thickness_Å": 15.6, "gauche_bonds_within_the_cell's_tails": 0, "each_molecule's_bonds_to_the_face_Å": ["O–Nb 2.15, O–Nb 2.15, O–Nb 2.17, O–Nb 2.21, C–Nb 2.38, C–Nb 2.41, O–Nb 2.42, C–Nb 2.74", "O–Nb 2.12, O–Nb 2.21, O–Nb 2.23, O–Nb 2.26, O–Nb 2.27, C–Nb 2.35, C–Nb 2.39, C–Nb 2.71"], "packings_relaxed_with_the_potential": 236, "DFT's_other_packings_above_it_eV_per_molecule": [0.04, 0.06, 0.08], "notes_on_the_results": {"doubts": ["A carboxylate has bent over, and binds through its carbon too, with two single C–O bonds. Its dipole is unlike the upright form's."]}}, {"molecules_per_nm²": 3.26, "area_per_molecule_Å²": 30.7, "molecules_in_the_cell": 1, "k_points": "7×8", "energy_of_the_equation_per_molecule_eV": {"rev-vdW-DF2": -3.98, "r²SCAN+rVV10": -4.45, "optB88-vdW": -4.52, "BEEF-vdW": -3.7}, "energy_per_area_in_rev-vdW-DF2_eV_per_nm²": -13.0, "change_of_work_function_eV": {"rev-vdW-DF2": 0.7, "r²SCAN+rVV10": 0.58, "optB88-vdW": 0.76, "BEEF-vdW": 0.84}, "work_function_of_the_clean_slab_eV": {"rev-vdW-DF2": 4.68, "r²SCAN+rVV10": 4.67, "optB88-vdW": 4.7, "BEEF-vdW": 4.68}, "tilt_of_each_tail_degrees": [37], "thickness_Å": 13.6, "gauche_bonds_within_the_cell's_tails": 0, "each_molecule's_bonds_to_the_face_Å": ["O–Nb 2.12, O–Nb 2.14, O–Nb 2.14, O–Nb 2.16, C–Nb 2.35, C–Nb 2.48"], "packings_relaxed_with_the_potential": 237, "DFT's_other_packings_above_it_eV_per_molecule": [0.0, 0.0, 0.14], "notes_on_the_results": {"doubts": ["A carboxylate has bent over, and binds through its carbon too, with two single C–O bonds. Its dipole is unlike the upright form's."]}}, {"molecules_per_nm²": 2.61, "area_per_molecule_Å²": 38.4, "molecules_in_the_cell": 1, "k_points": "6×8", "energy_of_the_equation_per_molecule_eV": {"rev-vdW-DF2": -3.83, "r²SCAN+rVV10": -4.25, "optB88-vdW": -4.27, "BEEF-vdW": -3.42}, "energy_per_area_in_rev-vdW-DF2_eV_per_nm²": -10.0, "change_of_work_function_eV": {"rev-vdW-DF2": 0.05, "r²SCAN+rVV10": -0.09, "optB88-vdW": 0.09, "BEEF-vdW": 0.16}, "work_function_of_the_clean_slab_eV": {"rev-vdW-DF2": 4.71, "r²SCAN+rVV10": 4.68, "optB88-vdW": 4.71, "BEEF-vdW": 4.69}, "tilt_of_each_tail_degrees": [48], "thickness_Å": 11.9, "gauche_bonds_within_the_cell's_tails": 0, "each_molecule's_bonds_to_the_face_Å": ["O–Nb 2.14, O–Nb 2.18, O–Nb 2.22, O–Nb 2.26, O–Nb 2.27, C–Nb 2.33, C–Nb 2.43, C–Nb 2.70"], "packings_relaxed_with_the_potential": 230, "DFT's_other_packings_above_it_eV_per_molecule": [0.06, 0.06, 0.13, 0.54], "notes_on_the_results": {"doubts": ["A carboxylate has bent over, and binds through its carbon too, with two single C–O bonds. Its dipole is unlike the upright form's."]}}], "between_the_densities": {"molecules_per_nm²_with_the_lowest_energy_per_molecule": {"rev-vdW-DF2": 3.26, "r²SCAN+rVV10": 3.26, "optB88-vdW": 3.26, "BEEF-vdW": 3.26}, "one_density_is_within_0.05_eV_of_the_lowest_in_every_method": true, "energy_of_each_added_molecule_eV": {"from 2.61 to 3.26 per nm²": {"rev-vdW-DF2": -4.6, "r²SCAN+rVV10": -5.2, "optB88-vdW": -5.5, "BEEF-vdW": -4.8}, "from 3.26 to 3.72 per nm²": {"rev-vdW-DF2": -2.9, "r²SCAN+rVV10": -3.2, "optB88-vdW": -3.0, "BEEF-vdW": -2.6}}, "note": "An added molecule's energy is a small difference between two layers, which magnifies their errors several times."}, "structure_of_one_layer": {"molecules_per_nm²": 3.26, "cell_Å": [[-5.705, 0.0, 0.0], [-0.951, -5.379, 0.0], [0.0, 0.0, 42.0]], "atoms_Å": ["Nb -3.80 -1.34 1.00 held", "Nb -2.85 0.00 3.33 held", "Nb -2.86 -4.02 5.60", "Nb -2.07 -2.79 7.98", "Nb -0.95 -1.34 1.00 held", "Nb 0.00 0.00 3.33 held", "Nb -5.72 -4.05 5.59", "Nb -4.94 -2.78 7.91", "Nb -2.85 -4.03 1.00 held", "Nb -1.90 -2.69 3.33 held", "Nb -0.95 -1.35 5.68", "Nb -0.77 -5.35 8.03", "Nb -5.71 -4.03 1.00 held", "Nb -4.75 -2.69 3.33 held", "Nb -3.82 -1.35 5.68", "Nb -3.69 -5.29 7.93", "O -5.11 -1.43 9.57", "C -3.94 -0.71 9.79", "O -2.77 -1.43 9.45", "C -3.82 -0.11 11.17", "C -5.09 0.62 11.62", "C -4.84 1.32 12.95", "F -3.98 2.39 12.76", "F -4.22 0.45 13.82", "C -6.13 1.84 13.64", "F -6.67 2.82 12.83", "F -7.02 0.80 13.71", "C -5.94 2.43 15.09", "F -5.37 1.46 15.86", "F -5.08 3.49 14.99", "C -7.25 2.90 15.81", "F -7.83 3.88 15.05", "F -8.10 1.83 15.88", "C -7.02 3.45 17.26", "F -6.46 2.45 18.02", "F -6.15 4.50 17.20", "C -8.32 3.93 17.99", "F -8.86 4.97 17.28", "F -9.22 2.90 18.02", "C -8.10 4.41 19.47", "F -7.62 3.38 20.21", "F -7.19 5.43 19.47", "C -9.38 4.94 20.19", "F -9.88 6.03 19.57", "F -9.04 5.28 21.45", "F -10.33 3.99 20.25", "H -2.96 0.58 11.18", "H -3.60 -0.93 11.88", "H -5.92 -0.09 11.74", "H -5.40 1.39 10.89"]}, "run_times": ["rev-vdW-DF2 relaxation of a molecule in VASP, with the learned potential PET-MAD-S choosing the steps, 2 runs (35 atoms): 858 to 1,319 s each on 32 vCPUs (AMD EPYC).", "single points of a molecule in VASP, in rev-vdW-DF2, optB88-vdW, BEEF-vdW (35 atoms): 770 s on 32 vCPUs (Intel Xeon).", "single points of a molecule in VASP, in r²SCAN+rVV10 (35 atoms): 726 s on 32 vCPUs (AMD EPYC).", "rev-vdW-DF2 relaxation of a molecule in VASP, with the learned potential PET-MAD-S choosing the steps (2 atoms): 160 s on 8 vCPUs (AMD EPYC).", "single points of a molecule in VASP, in rev-vdW-DF2, optB88-vdW, BEEF-vdW (2 atoms): 206 s on 8 vCPUs (AMD EPYC).", "single points of a molecule in VASP, in r²SCAN+rVV10 (2 atoms): 183 s on 8 vCPUs (AMD EPYC).", "search over packings with the learned potential PET-MAD-S and D3, 6 runs (48 to 96 atoms): 249 to 806 s each on 32 vCPUs (AMD EPYC, Intel Xeon).", "rev-vdW-DF2 relaxation in VASP, with the learned potential PET-MAD-S choosing the steps, 9 runs (54 to 96 atoms): 1,191 to 8,603 s each on 32 vCPUs (AMD EPYC, Intel Xeon).", "rev-vdW-DF2 relaxation in VASP, with the learned potential PET-MAD-S choosing the steps, 13 runs (16 to 50 atoms): 842 to 9,768 s each on 16 vCPUs (AMD EPYC, Intel Xeon).", "single points in VASP, in rev-vdW-DF2, optB88-vdW, BEEF-vdW, 2 runs (54 to 96 atoms): 2,560 to 6,432 s each on 32 vCPUs (AMD EPYC, Intel Xeon).", "single points in VASP, in r²SCAN+rVV10, 6 runs (16 to 96 atoms): 2,127 to 10,238 s each on 32 vCPUs (AMD EPYC, Intel Xeon).", "single points in VASP, in rev-vdW-DF2, with spin, 2 runs (54 to 96 atoms): 991 to 2,500 s each on 32 vCPUs (AMD EPYC).", "single points in VASP, in rev-vdW-DF2, optB88-vdW, BEEF-vdW, 4 runs (16 to 50 atoms): 2,539 to 4,475 s each on 16 vCPUs (AMD EPYC).", "search over packings with the learned potential PET-MAD-S and D3, 12 runs (26 to 54 atoms): 100 to 712 s each on 16 vCPUs (AMD EPYC, Intel Xeon).", "single points in VASP, in rev-vdW-DF2, with spin (50 atoms): 1,422 s on 16 vCPUs (AMD EPYC)."]}